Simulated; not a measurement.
{"material": "R-3m Ba₃Nb₂O₈(0001) on Fd-3m ZnGa₂O₄(111)", "family": "junctions of semiconductors and insulators", "design": {"substrate": "ZnGa2O4", "film": "Ba3Nb2O8", "fit": 1}, "method": "One abrupt interface between two stoichiometric slabs in vacuum, at 0 K, with the film strained to the substrate. Indices are on the axes of each space group's standard setting. Each crystal was relaxed beforehand in r²SCAN+rVV10 in VASP. The learned potential PET-MAD ranked its faces and endings, and with D3 chose the arrangement, and but for magnetic metals and some other magnets set the film's thinning and inner displacements and each slab's far face, which DFT holds as they are. r²SCAN+rVV10 in our DFT code (PAW, 480 eV, dipole correction) relaxed up to 6 Å on each side of the interface, and the same atoms of each slab alone, for up to three pairs of endings. The values are those of the pair with the highest work of separation less the cost of its two cuts, which is the potential's less what the bare slabs gain in DFT. Band edges are those of the unstrained bulk crystals in HSE06, plus any spin–orbit shift from r²SCAN in VASP, lined up by the atoms' potentials in each slab's middle, and followed to the interface along any field there.", "check_against_measurements": {"summary": "The valence offsets were compared with published measurements on 103 pairs, whatever face was measured, and the conduction offsets on 40, many of them derived from measured gaps. They were 0.91 and 0.93 eV off (root mean square). Half of the valence offsets were within 0.38 eV, but 19 missed by over 1 eV, and the worst by 3.9 eV. Sorted afterwards, those with a face that is said to be made neutral by a partly filled plane, or with a warning of a field, did no better than predicting no change, and those with a gap of over 6 eV were about 1.2 eV off. The work and the dipole are unchecked. About a fifth of the library was added after this comparison: most of its magnets, ordered alloys and semimetals, every crystal of over 24 atoms, and those with Pr, Nd or a noble gas.", "properties": {"valence offset": {"bar": "missed, with a mean error in a change of 0.92 eV, against a bar of 0.35 and 1.76 for predicting no change", "least_change_taken_as_resolved": "0.95 eV"}, "conduction offset": {"bar": "missed, with a mean error in a change of 0.70 eV, against a bar of 0.35 and 1.42 for predicting no change", "least_change_taken_as_resolved": "0.95 eV"}}}, "known_limit": "Our DFT code often warns that a k-mesh, which is shifted off Γ, lacks the crystal's symmetry. For 107 bulk crystals with that warning, the HSE06 gaps were within 0.1 eV of VASP's. Its effect on the slabs is untested.", "warnings": ["Nothing tests how far the two crystals would react in time, or whether this interface could be grown. Other faces, endings or oxygen contents can give very different values."], "caution": "Some of these results are doubtful; see the notes after them.", "substrate": {"formula": "ZnGa2O4", "space_group": "Fd-3m", "lattice_lengths_A": [8.322, 8.322, 8.322], "face": "(111)", "cells_in_the_ending": 2, "outer_planes_before_relaxing": "Ga, Zn₂ at 0.6 Å, O₈ at 1.3 Å, Ga₆ at 2.4 Å", "on_the_relaxed_bare_face": "each element's outermost atom lies at a depth of 0.0 Å for Ga, 0.7 Å for Zn and 0.8 Å for O", "hse06_gap_eV": 4.42, "r2scan_rvv10_gap_without_spin_orbit_coupling_eV": 3.2, "spin_orbit_coupling_included": true, "bare_ionisation_energy_eV": 6.49, "bare_electron_affinity_eV": 2.07}, "film": {"formula": "Ba3Nb2O8", "space_group": "R-3m", "lattice_lengths_A": [6.006, 6.006, 21.349], "face": "(0001)", "cells_in_the_ending": 1, "outer_planes_before_relaxing": "Ba, O₃ at 0.7 Å, Nb at 1.3 Å, O at 2.6 Å", "on_the_relaxed_bare_face": "each element's outermost atom lies at a depth of 0.0 Å for Ba, 0.5 Å for O and 1.2 Å for Nb", "note": "The lattice lengths are the unstrained crystal's, and the bare levels the strained film's.", "hse06_gap_eV": 6.19, "r2scan_rvv10_gap_without_spin_orbit_coupling_eV": 5.24, "spin_orbit_coupling_included": true, "bare_ionisation_energy_eV": 5.36, "bare_electron_affinity_eV": -0.83}, "fit": "2 cells of Ba₃Nb₂O₈(0001) on 2 of ZnGa₂O₄(111), with [1-210] along [1-10], in 60.0 Å² and 190 atoms; the film is strained by −2.0% and −2.0% in the plane and +1.6% along its normal", "values": {"valence_offset_eV": -1.27, "conduction_offset_eV": 0.5, "work_of_separation_J_per_m2": 2.19, "shortest_distance_across_A": 1.92, "interface_dipole_eV": -2.4, "alignment": "straddling (type I), with the lower conduction edge in ZnGa₂O₄ and the higher valence edge in ZnGa₂O₄"}, "standard_errors": {}, "definitions": {"valence_offset_eV": "The film's valence edge less the substrate's.", "conduction_offset_eV": "The film's conduction edge less the substrate's.", "work_of_separation_J_per_m2": "The energy to part the interface into two relaxed slabs, with the film still strained.", "shortest_distance_across_A": "The shortest distance between an atom of the substrate and one of the film.", "interface_dipole_eV": "How far joining raises the film's levels against the substrate's, from where a common vacuum level puts them."}, "search": ["the learned potential PET-MAD, with D3's dispersion, relaxed 32 placings, and has a work of separation of 2.09 J/m² for this one", "ZnGa₂O₄(111) is made neutral by a partly filled outer plane, and ends, before relaxing and in 2 cells of its face, in Ga, Zn₂ at 0.6 Å, O₈ at 1.3 Å, Ga₆ at 2.4 Å", "Ba₃Nb₂O₈ ends, before relaxing and in one cell of its face, in Ba, O₃ at 0.7 Å, Nb at 1.3 Å, O at 2.6 Å"], "other_endings": [], "bonding": "shortest distance across 1.92 Å (O–Ga, the film's atom first); contacts within 1.17 times their covalent radii and 0.7 Å of both atoms' shortest: O–Ga 3.3 per nm² at 1.92–1.95 Å, O–Zn 1.7 per nm² at 2.18 Å, Ba–O 8.3 per nm² at 2.43–3.04 Å, Ba–Ga 1.7 per nm² at 3.21 Å", "structure": {"cell_A": [[-2.942, 5.096, 0.0], [-8.827, -5.096, 0.0], [0.0, 0.0, 53.76]], "symbols": "Ga Zn Zn O O O O O O O O Ga Ga Ga Ga Ga Ga O O O O O O O O Zn Zn Ga Ga Zn Zn O O O O O O O O Ga Ga Ga Ga Ga Ga O O O O O O O O Zn Zn Ga Ga Zn Zn O O O O O O O O Ga Ga Ga Ga Ga Ga O O O O O O O O Zn Zn Ga Ga Zn Zn O O O O O O O O Ga Ga Ga Ga Ga Ga O O O O O O O O Zn Zn Ga Ba O O O Nb O Ba O Nb O O O Ba Ba O O O Nb O Ba O Nb O O O Ba Ba O O O Nb O Ba O Nb O O O Ba Ba O O O Nb O Ba O Nb O O O Ba Ba O O O Nb O Ba O Nb O O O Ba Ba O O O Nb O Ba O Nb O O O Ba", "substrate_atoms": 112, "positions_from_the_learned_potential_A": [[-5.89, 3.39, 6.9], [-8.92, 1.65, 7.6], [-2.86, 1.74, 7.64], [-7.44, -2.47, 7.92], [-7.25, 2.6, 7.76], [-8.8, -0.12, 7.92], [-4.54, 2.58, 7.76], [-10.18, -2.48, 7.97], [-2.98, -0.13, 7.75], [-0.04, -0.02, 8.06], [-5.85, 0.02, 8.07], [-4.49, -0.83, 9.1], [-4.32, 4.3, 9.13], [-5.91, 1.62, 9.1], [-10.25, -0.83, 8.91], [-7.38, -0.87, 8.9], [-8.79, -3.37, 8.91], [-2.94, -1.69, 9.95], [-8.81, -1.69, 10.05], [-7.22, 0.8, 10.23], [-10.45, 0.76, 10.19], [-5.86, -1.56, 10.23], [-1.37, 0.77, 10.23], [-4.5, 0.8, 10.21], [-2.96, 3.53, 10.23], [-5.93, -3.42, 10.86], [-2.9, 1.72, 10.89], [-8.79, -5.08, 11.43], [-5.92, -0.02, 11.46], [-5.88, 3.4, 12.04], [-8.84, -1.7, 11.98], [-4.55, -0.77, 12.71], [-1.34, -0.77, 12.71], [-5.88, 1.54, 12.71], [-10.43, -0.77, 12.71], [-7.22, -0.77, 12.71], [-8.83, -3.55, 12.71], [-8.83, 1.7, 12.82], [-2.94, 1.7, 12.82], [-1.47, 0.85, 13.86], [-7.36, -4.25, 13.86], [-2.94, 3.4, 13.86], [-7.36, 0.85, 13.86], [-4.41, 0.85, 13.86], [-5.88, -1.7, 13.86], [-8.83, -5.1, 14.89], [-5.88, 0.0, 14.89], [-4.28, 2.47, 15.0], [-4.55, -2.63, 15.0], [-2.94, 0.16, 15.0], [-7.22, -2.63, 15.0], [-1.61, 2.47, 15.0], [-8.83, 0.16, 15.0], [-5.88, 3.4, 15.66], [-8.83, -1.7, 15.66], [-5.88, -3.4, 16.26], [-2.94, 1.7, 16.26], [-8.83, -5.1, 16.86], [-5.88, 0.0, 16.86], [-1.61, 0.93, 17.52], [-7.22, -4.17, 17.52], [-2.94, 3.24, 17.52], [-7.49, 0.93, 17.52], [-4.28, 0.93, 17.52], [-5.88, -1.85, 17.52], [-5.88, 3.4, 17.62], [-8.83, -1.7, 17.62], [-7.36, -2.55, 18.66], [-4.41, -2.55, 18.66], [-8.83, 0.0, 18.66], [-4.41, 2.55, 18.66], [-1.47, 2.55, 18.66], [-2.94, -0.0, 18.66], [-5.88, -3.4, 19.7], [-2.94, 1.7, 19.7], [-10.16, -0.93, 19.81], [-1.61, -0.93, 19.81], [-8.83, -3.24, 19.81], [-4.28, -0.93, 19.81], [-7.49, -0.93, 19.81], [-5.88, 1.85, 19.81], [-8.82, -5.09, 20.46], [-5.89, -0.0, 20.47], [-5.88, 3.4, 21.05], [-8.84, -1.7, 21.08], [-5.92, -3.41, 21.64], [-2.9, 1.72, 21.65], [-7.46, -2.44, 22.31], [-7.25, 2.6, 22.35], [-8.79, -0.13, 22.32], [-4.55, 2.61, 22.29], [-10.15, -2.46, 22.32], [-2.95, -0.16, 22.29], [-8.82, -5.09, 22.41], [-5.87, 0.0, 22.48], [-4.37, -0.87, 23.45], [-4.38, 4.27, 23.41], [-5.87, 1.73, 23.46], [-10.32, -0.81, 23.53], [-7.35, -0.85, 23.44], [-8.82, -3.41, 23.52], [-5.88, 3.4, 24.48], [-8.82, -1.67, 24.44], [-7.13, 0.73, 24.76], [-7.42, -4.25, 24.52], [-5.88, -1.49, 24.77], [-1.36, 0.76, 24.56], [-4.49, 0.79, 24.59], [-2.97, 3.54, 24.55], [-8.78, 1.68, 24.98], [-2.86, 1.74, 24.98], [-5.57, 0.12, 25.91], [-4.82, 0.51, 46.86], [-3.16, 3.36, 46.29], [-2.26, 0.52, 46.23], [-6.13, 2.73, 46.25], [-1.89, 2.21, 45.61], [-4.87, 0.52, 44.4], [-4.8, 3.89, 44.15], [-1.94, 2.26, 43.76], [-4.84, 0.51, 42.54], [-3.35, -0.35, 41.89], [-4.84, 2.23, 41.9], [-3.38, 4.74, 41.89], [-1.9, 2.21, 41.21], [-4.84, 3.9, 39.76], [-9.27, -3.72, 39.07], [-10.72, -1.22, 39.06], [-3.35, 1.37, 39.07], [-4.84, 0.51, 38.41], [-4.84, 3.91, 37.17], [-1.9, 2.21, 36.87], [-10.72, 0.51, 36.57], [-4.84, 3.91, 35.32], [-3.35, 3.05, 34.66], [-1.9, 0.53, 34.67], [-9.27, -2.06, 34.66], [-10.72, 0.51, 33.98], [-1.9, 2.21, 32.53], [-3.38, -0.32, 31.84], [-4.84, 2.18, 31.83], [-3.35, 4.77, 31.84], [-4.84, 3.9, 31.15], [-2.55, 2.05, 30.06], [-10.42, 0.64, 29.62], [-2.17, -1.22, 29.3], [-2.04, 2.19, 28.29], [-9.26, -3.69, 27.92], [-10.65, -1.16, 27.79], [-3.28, 1.47, 27.11], [-4.42, 4.22, 26.62], [-10.71, 0.51, 46.86], [-6.1, -1.74, 46.29], [-8.14, 0.52, 46.23], [-9.07, -2.36, 46.25], [-7.78, 2.21, 45.61], [-10.76, 0.52, 44.4], [-7.75, -1.21, 44.15], [-7.82, 2.26, 43.76], [-10.72, 0.51, 42.54], [-9.23, -0.35, 41.89], [-7.78, -2.86, 41.9], [-6.33, -0.36, 41.89], [-7.78, 2.21, 41.21], [-7.78, -1.19, 39.76], [-6.33, 1.37, 39.07], [-4.84, -1.22, 39.06], [-9.23, 1.37, 39.07], [-10.72, 0.51, 38.41], [-7.78, -1.19, 37.17], [-7.78, 2.21, 36.87], [-4.84, 0.51, 36.57], [-7.78, -1.19, 35.32], [-6.29, -2.05, 34.66], [-7.78, 0.53, 34.67], [-6.33, 3.04, 34.66], [-4.84, 0.51, 33.98], [-7.78, 2.21, 32.53], [-9.27, -0.32, 31.84], [-7.78, -2.92, 31.83], [-6.29, -0.33, 31.84], [-7.78, -1.19, 31.21], [-7.84, 2.25, 29.75], [-4.79, 0.48, 29.7], [-7.81, -1.14, 29.37], [-7.61, 2.32, 27.93], [-6.16, 1.26, 27.34], [-4.79, -1.02, 27.29], [-9.07, 1.5, 27.23], [-8.15, -1.52, 26.79]], "relaxed_positions_A": [[-5.89, 3.39, 6.9], [-8.92, 1.65, 7.6], [-2.86, 1.74, 7.64], [-7.44, -2.47, 7.92], [-7.25, 2.6, 7.76], [-8.8, -0.12, 7.92], [-4.54, 2.58, 7.76], [-10.18, -2.48, 7.97], [-2.98, -0.13, 7.75], [-0.04, -0.02, 8.06], [-5.85, 0.02, 8.07], [-4.49, -0.83, 9.1], [-4.32, 4.3, 9.13], [-5.91, 1.62, 9.1], [-10.25, -0.83, 8.91], [-7.38, -0.87, 8.9], [-8.79, -3.37, 8.91], [-2.94, -1.69, 9.95], [-8.81, -1.69, 10.05], [-7.22, 0.8, 10.23], [-10.45, 0.76, 10.19], [-5.86, -1.56, 10.23], [-1.37, 0.77, 10.23], [-4.5, 0.8, 10.21], [-2.96, 3.53, 10.23], [-5.93, -3.42, 10.86], [-2.9, 1.72, 10.89], [-8.79, -5.08, 11.43], [-5.92, -0.02, 11.46], [-5.88, 3.4, 12.04], [-8.84, -1.7, 11.98], [-4.55, -0.77, 12.71], [-1.34, -0.77, 12.71], [-5.88, 1.54, 12.71], [-10.43, -0.77, 12.71], [-7.22, -0.77, 12.71], [-8.83, -3.55, 12.71], [-8.83, 1.7, 12.82], [-2.94, 1.7, 12.82], [-1.47, 0.85, 13.86], [-7.36, -4.25, 13.86], [-2.94, 3.4, 13.86], [-7.36, 0.85, 13.86], [-4.41, 0.85, 13.86], [-5.88, -1.7, 13.86], [-8.83, -5.1, 14.89], [-5.88, 0.0, 14.89], [-4.28, 2.47, 15.0], [-4.55, -2.63, 15.0], [-2.94, 0.16, 15.0], [-7.22, -2.63, 15.0], [-1.61, 2.47, 15.0], [-8.83, 0.16, 15.0], [-5.88, 3.4, 15.66], [-8.83, -1.7, 15.66], [-5.88, -3.4, 16.26], [-2.94, 1.7, 16.26], [-8.83, -5.1, 16.86], [-5.88, 0.0, 16.86], [-1.61, 0.93, 17.52], [-7.22, -4.17, 17.52], [-2.94, 3.24, 17.52], [-7.49, 0.93, 17.52], [-4.28, 0.93, 17.52], [-5.88, -1.85, 17.52], [-5.88, 3.4, 17.62], [-8.83, -1.7, 17.62], [-7.36, -2.55, 18.66], [-4.41, -2.55, 18.66], [-8.83, 0.0, 18.66], [-4.41, 2.55, 18.66], [-1.47, 2.55, 18.66], [-2.94, 0.0, 18.66], [-5.88, -3.4, 19.7], [-2.94, 1.7, 19.7], [-10.16, -0.93, 19.81], [-1.61, -0.93, 19.81], [-8.83, -3.24, 19.81], [-4.28, -0.93, 19.81], [-7.49, -0.93, 19.81], [-5.88, 1.85, 19.81], [-8.82, -5.09, 20.46], [-5.89, -0.0, 20.47], [-5.88, 3.4, 21.05], [-8.84, -1.7, 21.08], [-5.92, -3.41, 21.64], [-2.9, 1.72, 21.65], [-7.46, -2.44, 22.31], [-7.25, 2.6, 22.35], [-8.79, -0.14, 22.32], [-4.55, 2.61, 22.29], [-10.15, -2.46, 22.32], [-2.95, -0.16, 22.28], [-8.81, -5.09, 22.41], [-5.87, 0.0, 22.49], [-4.37, -0.87, 23.45], [-4.38, 4.26, 23.41], [-5.87, 1.73, 23.46], [-10.31, -0.81, 23.53], [-7.35, -0.85, 23.44], [-8.82, -3.42, 23.51], [-5.87, 3.4, 24.48], [-8.82, -1.68, 24.45], [-7.14, 0.73, 24.76], [-7.42, -4.26, 24.52], [-5.88, -1.49, 24.77], [-1.36, 0.76, 24.55], [-4.49, 0.79, 24.59], [-2.97, 3.53, 24.54], [-8.79, 1.68, 24.99], [-2.86, 1.74, 24.98], [-5.58, 0.12, 25.91], [-4.82, 0.51, 46.85], [-3.16, 3.36, 46.28], [-2.26, 0.52, 46.22], [-6.13, 2.74, 46.24], [-1.89, 2.22, 45.61], [-4.87, 0.53, 44.39], [-4.8, 3.89, 44.15], [-1.93, 2.27, 43.75], [-4.84, 0.51, 42.54], [-3.35, -0.35, 41.89], [-4.84, 2.24, 41.89], [-3.38, 4.74, 41.89], [-1.89, 2.21, 41.2], [-4.84, 3.91, 39.75], [-9.27, -3.72, 39.06], [-10.72, -1.21, 39.06], [-3.35, 1.38, 39.06], [-4.84, 0.51, 38.41], [-4.84, 3.91, 37.16], [-1.89, 2.21, 36.86], [-10.72, 0.52, 36.56], [-4.84, 3.91, 35.31], [-3.35, 3.05, 34.66], [-1.9, 0.54, 34.66], [-9.27, -2.05, 34.66], [-10.72, 0.51, 33.97], [-1.9, 2.21, 32.52], [-3.38, -0.32, 31.83], [-4.84, 2.18, 31.83], [-3.35, 4.77, 31.83], [-4.84, 3.9, 31.14], [-2.56, 2.08, 30.05], [-10.42, 0.65, 29.61], [-2.19, -1.22, 29.3], [-2.05, 2.2, 28.28], [-9.26, -3.69, 27.91], [-10.65, -1.16, 27.77], [-3.27, 1.47, 27.11], [-4.41, 4.23, 26.62], [-10.71, 0.51, 46.85], [-6.1, -1.73, 46.28], [-8.14, 0.52, 46.22], [-9.07, -2.36, 46.24], [-7.77, 2.22, 45.61], [-10.76, 0.53, 44.39], [-7.75, -1.2, 44.15], [-7.82, 2.27, 43.75], [-10.72, 0.51, 42.54], [-9.23, -0.35, 41.89], [-7.78, -2.86, 41.89], [-6.33, -0.35, 41.89], [-7.78, 2.21, 41.2], [-7.78, -1.19, 39.75], [-6.33, 1.38, 39.06], [-4.84, -1.21, 39.06], [-9.23, 1.38, 39.06], [-10.72, 0.51, 38.41], [-7.78, -1.19, 37.16], [-7.78, 2.21, 36.86], [-4.84, 0.52, 36.56], [-7.78, -1.19, 35.31], [-6.29, -2.05, 34.66], [-7.78, 0.54, 34.66], [-6.33, 3.04, 34.66], [-4.84, 0.51, 33.97], [-7.78, 2.21, 32.52], [-9.27, -0.32, 31.83], [-7.78, -2.91, 31.83], [-6.29, -0.32, 31.83], [-7.78, -1.18, 31.2], [-7.85, 2.25, 29.75], [-4.79, 0.49, 29.69], [-7.81, -1.14, 29.37], [-7.6, 2.33, 27.93], [-6.16, 1.27, 27.34], [-4.81, -1.01, 27.29], [-9.07, 1.51, 27.23], [-8.16, -1.52, 26.78]], "largest_force_eV_per_A": 0.041}, "notes_on_the_results": {"warnings": ["Alone, the slab of ZnGa₂O₄ carries a field, by which its bare levels were moved 0.12 eV.", "Alone, the slab of ZnGa₂O₄ has states deep in its gap, as a face that isn't fully reconstructed does. Its bare levels, the dipole and the work may therefore be far from a real surface's, and so may the line-up where the crystals hardly bond."]}, "run_times": ["structure search with the learned potential PET-MAD and D3 (190 atoms): 908 s on 16 vCPUs (AMD EPYC).", "r²SCAN+rVV10 potentials and edges of a bulk crystal in our DFT code, 2 runs (13 to 14 atoms): 4 to 6 s each on 16 vCPUs (AMD EPYC).", "HSE06 band edges of a bulk crystal in our DFT code, 2 runs (13 to 14 atoms): 11 to 18 s each on 16 vCPUs (AMD EPYC, Intel Xeon).", "r²SCAN+rVV10 relaxation of a slab in our DFT code, 3 runs (78 to 190 atoms): 63 to 521 s each on 16 vCPUs (AMD EPYC).", "r²SCAN+rVV10 single point of a slab in our DFT code, 3 runs (78 to 190 atoms): 37 to 203 s each on 16 vCPUs (AMD EPYC, Intel Xeon)."]}